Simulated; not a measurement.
{"formula": "Sc3V3Ru10B4", "space_group": "Amm2", "property": "Bader charges", "method": {"name": "r²SCAN, with Bader's analysis of the density", "program": "our DFT code", "known_error": "In our tests on over 100 crystals, our DFT code's and VASP's mean charges of an element differed by 0.01 e in the median, and by about 0.3 e at most, in perchlorates, where our DFT code's match a calculation with all the electrons."}, "notes": ["Sites are numbered by element in the order of the structure's list, and are given only where an element's atoms differ by 0.05 e or more.", "A Bader charge is not an oxidation state: in a salt it's usually smaller, and in an alloy it also counts how the atoms share the space.", "Our own script averages the atoms' charges, and gives any maximum of the density on a bond between two like atoms of a non-metal or metalloid to those atoms.", "Electrons between the atoms, as in an electride, count as an atom's unless the density has a maximum there."], "structure": {"cell": {"a": 2.984, "b": 13.07, "c": 13.089}, "sites": [["Sc", "2a", 0, 0, 0], ["Sc", "4d", 0, 0.1747, 0.3264], ["V", "2a", 0, 0, 0.6508], ["V", "4d", 0, 0.2473, 0.0751], ["Ru", "2b", 0.5, 0, 0.3293], ["Ru", "2b", 0.5, 0, 0.816], ["Ru", "4e", 0.5, 0.1043, 0.5144], ["Ru", "4e", 0.5, 0.1093, 0.1482], ["Ru", "4e", 0.5, 0.1736, 0.713], ["Ru", "4e", 0.5, 0.1784, 0.9339], ["B", "2a", 0, 0, 0.2047], ["B", "2a", 0, 0, 0.4512], ["B", "4d", 0, 0.1243, 0.8251]], "relaxed_in": "r²SCAN", "starting_structure": "a guess, made by putting other elements into another crystal's structure, and relaxing or resizing it with learned potentials"}, "values": {"mean_charges_e": {"Sc": 1.58, "V": 1.14, "Ru": -0.69, "B": -0.31}, "charges_of_unlike_sites_e": {"V1": 1.27, "V2": 1.08, "Ru1": -0.52, "Ru2": -0.47, "Ru3": -0.69, "Ru4": -0.79, "Ru5": -0.67, "Ru6": -0.82}, "mean_basin_volumes_Å3": {"Sc": 9.7, "V": 9.5, "Ru": 16.7, "B": 7.6}}, "ground_state": {"method": "r²SCAN", "program": "our DFT code", "energy_above_hull_meV_per_atom": 0, "magnetic_order": "none"}, "run_times": {"this_property": ["Our DFT code, r²SCAN single point with Bader charges (20 atoms, 360 k-points): 41 s on 16 vCPUs (AMD EPYC)."]}}